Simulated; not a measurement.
{"formula": "Ta6O13(TeO3)2", "space_group": "P6_3/m", "property": "band gap", "method": {"name": "HSE06, without phonons or spin–orbit coupling, but for the values that name the coupling", "program": "dft"}, "notes": ["HSE06's band edges were sought on its k-mesh, at points where the ground state's bands lie at or near their edges, and where its own levels pointed to a narrower gap. So a place that symmetry doesn't fix is usually taken from those bands, and is only rough.", "The change that spin–orbit coupling makes to the gap is from HSE06 made self-consistent with it.", "Coordinates of k are in the reciprocal axes of the conventional cell."], "structure": {"cell": {"a": 6.228, "c": 20.575}, "sites": [["Ta", "12i", 0.0015, 0.3615, 0.1588], ["Te", "4f", "1/3", "2/3", 0.5123], ["O", "4f", "1/3", "2/3", 0.1384], ["O", "4f", "1/3", "2/3", 0.6672], ["O", "6h", 0.036, 0.415, 0.25], ["O", "12i", 0.0007, 0.7536, 0.1567], ["O", "12i", 0.057, 0.6324, 0.561]], "relaxed_in": "r²SCAN+rVV10", "starting_structure": "a guess, made by putting other elements into another crystal's structure, and relaxing or resizing it with learned potentials"}, "values": {"band_gap_eV": 4.37, "gap_type": "indirect", "valence_top_at": "Γ", "conduction_bottom_at": "near k = (0.12, 0.38, 0)", "least_direct_gap_eV": 4.47, "least_direct_gap_at": "M", "band_gap_with_spin_orbit_eV": 4.33, "least_direct_gap_with_spin_orbit_eV": 4.46}, "ground_state": {"method": "r²SCAN+rVV10", "program": "dft", "energy_above_hull_meV_per_atom": 0, "band_gap_eV": 3.47, "band_gap_with_spin_orbit_eV": 3.42, "magnetic_order": "none"}, "notes_on_the_results": {"on_the_method": {"known_error": "In our tests on 35 oxides of early transition metals to which it gave over 4 eV, HSE06's gap was always wider than the measured one, mostly an edge of absorption, by 1.0 eV on average."}}, "run_times": {"this_property": ["HSE06 single point with band energies, 2 runs (54 atoms, 9 k-points): 41 s (bands at 2 k-points) and 50 s (bands at 6 k-points) on 32 vCPUs (Intel Xeon).", "HSE06+SOC single point with band energies (54 atoms, 9 k-points, bands at 2 k-points): 4.8 min on 32 vCPUs (Intel Xeon).", "Together these used 3.4 vCPU-hours."]}}